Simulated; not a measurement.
{"formula": "La2ZnAl7", "space_group": "P4mm", "property": "plasma frequency and Fermi velocity", "method": {"name": "r²SCAN", "program": "The DFT code and BoltzTraP2 26.3.1", "known_error": "In our tests on 28 metals, its plasma frequencies missed the measured ones by 13% in the median and were mostly too high, most of all in the magnets Fe and FeSn, at 1.7 and 2.6 times the measured."}, "notes": ["BoltzTraP2 interpolated the bands from 1632 irreducible k-points. The sums over the Fermi surface are at 300 K, without spin–orbit coupling. The plasma frequency is Drude's, unscreened. All electrons are taken to have one mean free path λ, which isn't calculated. Correlations that make electrons heavier are left out."], "caution": "The crystal's structure or ground state is in some doubt; see the notes after the results.", "structure": {"cell": {"a": 4.35, "c": 10.987}, "sites": [["La", "1a", 0, 0, 0], ["La", "1b", 0.5, 0.5, 0.499], ["Zn", "1a", 0, 0, 0.382], ["Al", "1a", 0, 0, 0.6077], ["Al", "1b", 0.5, 0.5, 0.1168], ["Al", "1b", 0.5, 0.5, 0.884], ["Al", "2c", 0.5, 0, 0.2554], ["Al", "2c", 0.5, 0, 0.7468]], "relaxed_in": "r²SCAN", "starting_structure": "a guess, made by putting other elements into another crystal's structure, and relaxing or resizing it with learned potentials"}, "values": {"plasma_frequency_eV": 4.37, "rms_fermi_velocity_1e5_m_per_s": 5.68, "resistivity_times_mean_free_path_1e-16_ohm_m2": 15.9, "lowest_plasma_frequency_eV": 4.32, "highest_plasma_frequency_eV": 4.39, "resistivity_times_mean_free_path_along_best_axis_1e-16_ohm_m2": 15.4, "resistivity_times_mean_free_path_along_worst_axis_1e-16_ohm_m2": 16.2}, "ground_state": {"method": "r²SCAN", "program": "dft", "energy_above_hull_meV_per_atom": 3, "magnetic_order": "none"}, "notes_on_the_results": {"notes": ["The plasma frequency is 4.39 eV in the ab plane and 4.32 along c, with a root mean square of 4.37. On their own k-mesh, these sums have 0.47 states per eV and atom at the Fermi level.", "The resistivity times λ is 16.2 × 10⁻¹⁶ Ω m² in the ab plane and 15.4 along c, with a harmonic mean of 15.9.", "The remaining notes are on the crystal's structure and ground state.", "Learned potentials relaxed some other structures of this formula and put them higher, and DFT didn't calculate them, so one may still be lower."]}, "run_times": {"this_property": ["r²SCAN single point with band energies (10 atoms, 256 k-points, bands at 50 k-points): 26 s on 4 vCPUs (AMD EPYC).", "r²SCAN single point with band energies, 8 runs (10 atoms, 256 k-points): from 11 s (bands at 105 k-points) to 62 s (bands at 1,632 k-points) on 16 vCPUs (AMD EPYC), summing to 3.0 min.", "BoltzTraP2, band interpolation and Boltzmann transport, 5 runs (10 atoms, 6 bands): from 3 s (50 irreducible k-points) to 20 s (1,632 irreducible k-points) on 4 vCPUs (AMD EPYC), summing to 39 s.", "Together these used 52 vCPU-minutes."]}}